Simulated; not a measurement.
{"property": "how strain changes a point defect's energies", "host": "β-Ga2O3", "formula": "Ga2O3", "defect": "Be on a site of Ga paired with an interstitial Li", "symbol": "Be_Ga–Li_i", "method": "Plane-wave PAW DFT, in a supercell of 170 sites with one k-point away from Γ, Gaussian smearing of 0.01 eV and no symmetry, at 0 K and without vibrations, dispersion or spin–orbit coupling. Each charge starts from its own lowest site, structure and spin, which a search of many sites, rebonded shapes and random moves had found in r²SCAN and HSE06, without strain and with an older build. HSE06 relaxed the atoms to 0.005 eV/Å without strain, and to 0.01 at each strain of the series. DD-r²SCAN, r²SCAN and HSEsol each moved the atoms again, without strain. Each method has its own lattice and elastic constants, and its cutoff's middle is 510 eV in HSE06, 570 eV in DD-r²SCAN, 570 eV in r²SCAN and 570 eV in HSEsol. DD-r²SCAN is a dielectric-dependent global hybrid on r²SCAN, whose 26.5% of exact exchange is the inverse of r²SCAN's optical permittivity. G₀W₀ gives only the slope of the host's gap, on r²SCAN's orbitals and lattice and among 4×2×2 k-points, and warned that its gap or screening isn't converged. Each relaxed cell was searched for lower electronic states, with an open shell's net spin held. A strained one starts from the unstrained structure and magnetic order, so another form may come lower under strain. Dipoles come from the stress less the perfect supercell's, averaged over the defect's own symmetry. Charged formation energies have Kumagai and Oba's correction, with r²SCAN's static permittivity and its slope in the strain. Their dipoles take the band edge's own slope, in place of the program's estimated offset.", "known_error": "Against measurements, and as a share of their mean size, HSE06 missed the volumes of 12 dopants in Si, Ge, GaAs and diamond by 20% on average, the pressure shifts of 16 levels in Si, Ge, GaAs and InP by 19%, and the traceless dipoles of 6 defects in Si and diamond by 26%, with every clear sign right. Most of those levels' shifts are largely the band's own. No other host was checked, and so no oxide or nitride.", "definitions": "Strain and stress are positive in tension. The conventional cell's a lies along x and its b in the plane of x and y, and tensors are listed as xx, yy, zz, yz, xz and xy. The elastic dipole is minus the formation energy's slope in the strain, with the atoms' chemical potentials fixed. The relaxation volume is that energy's slope in the pressure, where 1 Å³ is 6.24 meV/GPa. It's the crystal's change of volume at a fixed number of sites. An atom's listed neighbours are only its nearest, and may leave out bonds that are over about a tenth longer. A charged defect's values depend on where its electrons go, and have the Fermi level tied to the valence band's top unless they name the conduction band. Where a strain splits either edge, dipoles and slopes take its mean, while the series takes the highest valence state and the lowest conduction one. Under biaxial strain the crystal is a film on the named plane with a free face, and under uniaxial stress a bar along the named direction with free sides, both by linear elasticity. The values hold only for the printed form and its copies under the host's symmetry. Any form on an unlike site or along an unlike bond wasn't strained, though it can lie close in energy and have slopes of the other sign.", "notes": ["All the methods share a supercell and k-point that needn't have the host's symmetry. Where an unpaired electron has nearly equal orbitals to choose from, that can pick one or turn the dipole.", "r²SCAN has no value for the charge +1, since a carrier spread over the supercell."], "host_crystal": {"space_group": "C2/m", "a_b_c_Å": {"HSE06": [12.279, 3.042, 5.808], "DD-r²SCAN": [12.163, 3.017, 5.77], "r²SCAN": [12.256, 3.04, 5.809], "HSEsol": [12.166, 3.019, 5.764]}, "β_in_HSE06_degrees": 103.8, "volume_per_atom_Å3": {"HSE06": 10.53, "DD-r²SCAN": 10.28, "r²SCAN": 10.51, "HSEsol": 10.28}, "bulk_modulus_GPa": {"HSE06": 181, "DD-r²SCAN": 197, "r²SCAN": 181, "HSEsol": 190}, "elastic_constants_in_HSE06_GPa": {"C11": 246, "C12": 127, "C13": 135, "C15": -19, "C22": 357, "C23": 81, "C25": 14, "C33": 358, "C35": 8, "C44": 52, "C46": 18, "C55": 76, "C66": 99}, "band_gap_eV": {"HSE06": 4.19, "DD-r²SCAN": 5.74, "r²SCAN": 3.02, "HSEsol": 4.31}, "gap_under_pressure_meV_per_GPa": {"HSE06": 46.3, "DD-r²SCAN": 44.7, "r²SCAN": 45.0, "HSEsol": 44.4, "G₀W₀": 53.8}, "dipole_to_add_per_unit_charge_for_the_conduction_band_in_HSE06_eV": [8.4, 7.8, 9.0, 0.0, -0.6, 0.0]}, "states": [{"charge": 1, "net_spin_μB": 1, "structure_in_HSE06": {"point_group_within_0.04_Å": "m", "in_words": "One Be has 3 O at 1.55 to 1.58 Å, and lies 0.85 Å from a site of Ga, which in the perfect crystal has 4 neighbours at a mean 1.84 Å. One Li lies between the sites, with 4 O at 1.78 to 1.97 Å, 1 Be at 2.34 Å and 1 Ga at 2.36 Å. The host's other largest moves are Ga by 0.36 Å. The largest moments, in μB, are 0.79 on O.", "nearest_atoms_Å": ["Be -1.18 0.00 -0.07", "Li 1.16 0.00 0.08", "O -1.45 -1.38 -0.75", "O -1.45 1.38 -0.74", "O -0.23 0.00 1.19", "O 2.48 1.41 0.04", "O 2.48 -1.41 0.03", "O 0.89 0.00 -1.88", "Ga 3.15 0.00 -1.21"]}, "Bader_charges_and_volumes_in_HSE06": "Be +1.75 e and 1.5 Å³; Li +0.88 e and 2.8 Å³; the perfect host's Ga +2.01 e and 7.7 Å³; the perfect host's O -1.34 e and 12.4 Å³", "elastic_dipole_eV": {"HSE06": [7.1, -7.4, 3.5, 0.0, -2.1, 0.0], "DD-r²SCAN": [7.9, -7.4, 3.7, 0.0, -2.1, 0.0], "HSEsol": [7.0, -6.9, 3.9, 0.0, -2.1, 0.0]}, "relaxation_volume_Å3": {"HSE06": 1.7, "DD-r²SCAN": 1.8, "HSEsol": 1.8}, "relaxation_volume_with_the_Fermi_level_at_the_conduction_band_Å3": {"HSE06": 9.1, "DD-r²SCAN": 9.0, "HSEsol": 8.9}, "slopes_of_the_formation_energy": {"meV_per_%_of_biaxial_strain": {"(0 0 1)": {"HSE06": 27, "DD-r²SCAN": 21, "HSEsol": 27}}, "meV_per_%_of_strain_under_uniaxial_stress": {"[1 0 0]": {"HSE06": -75, "DD-r²SCAN": -81, "HSEsol": -70}}}}, {"charge": 0, "net_spin_μB": 0, "structure_in_HSE06": {"point_group_within_0.1_Å": "m", "in_words": "One Be has 3 O at 1.55 to 1.58 Å, and lies 0.76 Å from a site of Ga, which in the perfect crystal has 4 neighbours at a mean 1.84 Å. One Li lies between the sites, with 4 O at 1.79 to 1.95 Å, 1 Ga at 2.27 Å and 1 Be at 2.28 Å.", "nearest_atoms_Å": ["Be -1.14 0.00 -0.09", "Li 1.13 0.00 0.10", "O -1.51 -1.39 -0.68", "O -1.51 1.39 -0.68", "O -0.26 0.00 1.22", "O 1.02 0.00 -1.80", "O 2.43 -1.45 0.09", "O 2.43 1.45 0.09", "Ga 2.93 0.00 -1.28"]}, "Bader_charges_and_volumes_in_HSE06": "Be +1.75 e and 1.5 Å³; Li +0.87 e and 2.7 Å³", "elastic_dipole_eV": {"HSE06": [7.6, -7.8, 0.1, 0.0, -3.4, 0.0], "DD-r²SCAN": [8.2, -7.8, -0.1, 0.0, -3.3, 0.0], "r²SCAN": [7.9, -7.2, 0.1, 0.0, -3.1, 0.0], "HSEsol": [7.9, -7.4, 0.0, 0.0, -3.1, 0.0]}, "relaxation_volume_Å3": {"HSE06": 0.9, "DD-r²SCAN": 1.0, "r²SCAN": 1.2, "HSEsol": 1.1}, "slopes_of_the_formation_energy": {"meV_per_%_of_biaxial_strain": {"(0 0 1)": {"HSE06": 7, "DD-r²SCAN": 0, "r²SCAN": -2, "HSEsol": 0}}, "meV_per_%_of_strain_under_uniaxial_stress": {"[1 0 0]": {"HSE06": -88, "DD-r²SCAN": -94, "r²SCAN": -89, "HSEsol": -90}}}}], "levels": [{"transition": "(+1/0)", "above_the_valence_band_eV": {"HSE06": 0.53, "DD-r²SCAN": 1.28, "HSEsol": 0.45}, "growth_of_its_distance_from_the_valence_band_meV_per_GPa": {"HSE06": -5, "DD-r²SCAN": -5, "HSEsol": -4}, "growth_of_its_distance_from_the_conduction_band_meV_per_GPa": {"HSE06": 51, "DD-r²SCAN": 50, "HSEsol": 49}}], "agreement_of_the_methods": "Each of the defect's volumes and slopes has 3 to 4 methods. Of the 8 that aren't close to zero, they agree on every sign, and their range is a median 11% of the largest size. They agree on the order of the charges' volumes.", "series_in_HSE06": {"hydrostatic_pressure": {"volume_change_%": [-1.5, 0.0, 1.5], "pressure_GPa": [2.8, 0.0, -2.63], "band_gap_eV": [4.316, 4.19, 4.065], "charge_+1": {"change_in_formation_energy_meV": [28, 0, -30], "the_same_at_the_conduction_band_meV": [153, 0, -155], "mean_distance_from_Be_to_its_3_nearest_O_Å": [1.555, 1.562, 1.569], "mean_distance_from_Li_to_its_4_nearest_O_Å": [1.889, 1.906, 1.922]}, "charge_0": {"change_in_formation_energy_meV": [15, 0, -16], "mean_distance_from_Be_to_its_3_nearest_O_Å": [1.557, 1.563, 1.569], "mean_distance_from_Li_to_its_4_nearest_O_Å": [1.879, 1.896, 1.913]}, "(+1/0)_above_the_valence_band_eV": [0.515, 0.528, 0.542]}, "biaxial_strain_on_(0 0 1)": {"strain_%": [-2.0, -1.0, 0.0, 1.0, 2.0], "stress_GPa": [-7.17, -3.62, 0.0, 3.62, 7.17], "volume_change_per_unit_strain": 1.39, "band_gap_eV": [4.386, 4.293, 4.19, 4.038, 3.861], "rise_of_the_valence_top_beyond_its_mean_slope_meV": [-2, -1, 0, 41, 98], "charge_+1": {"change_in_formation_energy_meV": [-76, -33, 0, 64, 133], "the_same_at_the_conduction_band_meV": [120, 70, 0, -88, -196], "mean_distance_from_Be_to_its_3_nearest_O_Å": [1.551, 1.556, 1.562, 1.568, 1.575], "mean_distance_from_Li_to_its_4_nearest_O_Å": [1.882, 1.894, 1.906, 1.918, 1.93]}, "charge_0": {"change_in_formation_energy_meV": [-16, -8, 0, 5, 6], "mean_distance_from_Be_to_its_3_nearest_O_Å": [1.548, 1.556, 1.563, 1.571, 1.578], "mean_distance_from_Li_to_its_4_nearest_O_Å": [1.871, 1.883, 1.896, 1.91, 1.924]}, "(+1/0)_above_the_valence_band_eV": [0.587, 0.553, 0.528, 0.469, 0.401]}, "uniaxial_stress_along_[1 0 0]": {"strain_%": [-1.0, 0.0, 1.0], "stress_GPa": [-1.6, 0.0, 1.59], "volume_change_per_unit_strain": 0.39, "band_gap_eV": [4.221, 4.19, 4.157], "charge_+1": {"change_in_formation_energy_meV": [69, 0, -74], "the_same_at_the_conduction_band_meV": [100, 0, -107], "mean_distance_from_Be_to_its_3_nearest_O_Å": [1.564, 1.562, 1.561], "mean_distance_from_Li_to_its_4_nearest_O_Å": [1.905, 1.906, 1.907]}, "charge_0": {"change_in_formation_energy_meV": [87, 0, -89], "mean_distance_from_Be_to_its_3_nearest_O_Å": [1.563, 1.563, 1.563], "mean_distance_from_Li_to_its_4_nearest_O_Å": [1.893, 1.896, 1.899]}, "(+1/0)_above_the_valence_band_eV": [0.546, 0.528, 0.513]}}, "run_times": ["HSE06 relaxation and search for lower states of the perfect supercell, in the DFT code (170 atoms): 29 s on one H200.", "HSE06 relaxation and search for lower states, in the DFT code, 2 runs (171 atoms): 36 to 55 s each on one H100.", "HSE06 relaxations and searches for lower states under strain of the perfect supercell, in the DFT code, 2 runs (170 atoms): 53 to 57 s each on one H200.", "HSE06 relaxations and searches for lower states under strain of the perfect supercell, in the DFT code (170 atoms): 91 s on one H100.", "HSE06 relaxations and searches for lower states under strain, in the DFT code, 2 runs (171 atoms): 222 to 268 s each on one H100.", "DD-r²SCAN relaxation and search for lower states of the perfect supercell, in the DFT code (170 atoms): 42 s on one H200.", "DD-r²SCAN relaxation and search for lower states, in the DFT code, 2 runs (171 atoms): 45 to 62 s each on one H100.", "r²SCAN relaxation and search for lower states of the perfect supercell, in the DFT code (170 atoms): 139 s on 8 vCPUs (AMD EPYC).", "r²SCAN relaxation and search for lower states, in the DFT code, 2 runs (171 atoms): 292 to 1,157 s each on 8 vCPUs (AMD EPYC 9755).", "HSEsol relaxation and search for lower states of the perfect supercell, in the DFT code (170 atoms): 41 s on one H100.", "HSEsol relaxation and search for lower states, in the DFT code, 2 runs (171 atoms): 43 to 55 s each on one H100."]}